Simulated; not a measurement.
{"series": "Wet etching by water, helped by NH₃, with 3 further water molecules: MH–H with two M′H₃ groups", "what_changes": "the elements M and M′", "about": "These values are gathered from the members' own records, and the series may have further members that aren't given here. A pair of members is compared in the methods that have both. The methods disagree on it if two put it in opposite orders, each by more than any stated margin, and it's otherwise too close to tell if one is within that margin. Signs are counted likewise. A percentage is null where the mean size is within the margin. Agreement between methods doesn't show that they're right.", "quantities": [{"quantity": "the free-energy barrier at 25 °C, in kJ/mol, as the largest rise from the separate reactants, their complex or an intermediate", "methods_and_checks": ["Each cluster is a free molecule, whose name gives the bond that breaks after a dash, or as atoms 1 and 2 of its SMILES, and one step's rate isn't a film's etch rate. The functionals' values are def2-TZVPD single points by PySCF 2.15.1, in SMD water unless another continuum is named, on B3LYP-D4's structures, which a learned potential proposed, and with B3LYP-D4's vibrations. Any CCSD(T) is Psi4 1.11's DLPNO, with MP2's correction to the basis limit and ωB97M-V's solvation. The separate reactants are the cluster alone, and the etchant with its waters, each at 1 mol/L but for water, which is pure. Every method's barrier is along the path whose top is the lowest found by ωB97M-V, though it may start from a minimum beside that path, and every method's highest free energy is on that same path, which needn't be the lowest by the other methods. These calculations missed their check against measurements. ωB97M-V's barriers are 13 kJ/mol (17%) off on average for molecules in water, and order 49 of 53 clearly different pairs rightly, but its differences are about as far off as the measured ones are large. Against films' etch rates it's 27 kJ/mol (30%) off for Si, Ge and their compounds, and 44 (54%) too low for metals' oxides. It orders only 24 of 35 clear pairs of films rightly, and wrongly makes nitride faster than silica in dilute HF, and Ge slower than Si in H₂O₂.", "Water's own path also runs in such a bath, so a barrier above water's doesn't mean that this etchant slows the step."], "members": [{"member": "SiH(SiH₃)₂–H", "note": "Associative.", "ωB97M-V": 94.4, "PBE0-D3(BJ)": 83.7, "r²SCAN-D4": 75.7, "LC-ωPBE-D3(BJ)": 91.5, "CCSD(T)": 106.5, "ωB97M-V in C-PCM": 100.0}, {"member": "SiH(GeH₃)₂–H", "note": "Associative. Its record lists a doubt.", "ωB97M-V": 102.8, "PBE0-D3(BJ)": 97.1, "r²SCAN-D4": 93.4, "LC-ωPBE-D3(BJ)": 102.6, "ωB97M-V in C-PCM": 110.0}, {"member": "GeH(SiH₃)₂–H", "note": "Direct.", "ωB97M-V": 146.5, "PBE0-D3(BJ)": 135.3, "r²SCAN-D4": 127.0, "LC-ωPBE-D3(BJ)": 144.9, "ωB97M-V in C-PCM": 150.6}, {"member": "GeH(GeH₃)₂–H", "note": "Direct.", "ωB97M-V": 149.1, "PBE0-D3(BJ)": 137.4, "r²SCAN-D4": 128.1, "LC-ωPBE-D3(BJ)": 147.0, "ωB97M-V in C-PCM": 151.1}], "agreement": {"margin": 4.0, "all methods": {"on_each_member's_sign": {"agree": 4, "disagree": 0}, "on_each_pair's_order": {"agree": 5, "disagree": 0, "too_close_to_tell": 1}}, "PBE0-D3(BJ) against ωB97M-V": {"on_each_member's_sign": {"agree": 4, "disagree": 0}, "on_each_pair's_order": {"agree": 5, "disagree": 0, "too_close_to_tell": 1}, "mean_difference": -9.82, "mean_absolute_difference_as_percent_of_the_mean_size": 8.0, "mean_absolute_difference_in_changes_between_members_as_percent_of_their_mean_size": 8.9}, "r²SCAN-D4 against ωB97M-V": {"on_each_member's_sign": {"agree": 4, "disagree": 0}, "on_each_pair's_order": {"agree": 5, "disagree": 0, "too_close_to_tell": 1}, "mean_difference": -17.1, "mean_absolute_difference_as_percent_of_the_mean_size": 13.9, "mean_absolute_difference_in_changes_between_members_as_percent_of_their_mean_size": 17.1}, "LC-ωPBE-D3(BJ) against ωB97M-V": {"on_each_member's_sign": {"agree": 4, "disagree": 0}, "on_each_pair's_order": {"agree": 5, "disagree": 0, "too_close_to_tell": 1}, "mean_difference": -1.7, "mean_absolute_difference_as_percent_of_the_mean_size": 1.4, "mean_absolute_difference_in_changes_between_members_as_percent_of_their_mean_size": 4.1}, "ωB97M-V in C-PCM against ωB97M-V": {"on_each_member's_sign": {"agree": 4, "disagree": 0}, "on_each_pair's_order": {"agree": 5, "disagree": 0, "too_close_to_tell": 1}, "mean_difference": 4.72, "mean_absolute_difference_as_percent_of_the_mean_size": 3.8, "mean_absolute_difference_in_changes_between_members_as_percent_of_their_mean_size": 8.2}}}, {"quantity": "the path's highest free energy above the separate reactants at 25 °C, in kJ/mol", "methods_and_checks": ["Each cluster is a free molecule, whose name gives the bond that breaks after a dash, or as atoms 1 and 2 of its SMILES, and one step's rate isn't a film's etch rate. The functionals' values are def2-TZVPD single points by PySCF 2.15.1, in SMD water unless another continuum is named, on B3LYP-D4's structures, which a learned potential proposed, and with B3LYP-D4's vibrations. Any CCSD(T) is Psi4 1.11's DLPNO, with MP2's correction to the basis limit and ωB97M-V's solvation. The separate reactants are the cluster alone, and the etchant with its waters, each at 1 mol/L but for water, which is pure. Every method's barrier is along the path whose top is the lowest found by ωB97M-V, though it may start from a minimum beside that path, and every method's highest free energy is on that same path, which needn't be the lowest by the other methods. These calculations missed their check against measurements. ωB97M-V's barriers are 13 kJ/mol (17%) off on average for molecules in water, and order 49 of 53 clearly different pairs rightly, but its differences are about as far off as the measured ones are large. Against films' etch rates it's 27 kJ/mol (30%) off for Si, Ge and their compounds, and 44 (54%) too low for metals' oxides. It orders only 24 of 35 clear pairs of films rightly, and wrongly makes nitride faster than silica in dilute HF, and Ge slower than Si in H₂O₂.", "Water's own path also runs in such a bath, so a barrier above water's doesn't mean that this etchant slows the step."], "members": [{"member": "SiH(SiH₃)₂–H", "ωB97M-V": 94.4, "PBE0-D3(BJ)": 83.7, "r²SCAN-D4": 75.7, "LC-ωPBE-D3(BJ)": 91.5, "CCSD(T)": 106.5, "ωB97M-V in C-PCM": 100.0}, {"member": "SiH(GeH₃)₂–H", "ωB97M-V": 102.8, "PBE0-D3(BJ)": 97.1, "r²SCAN-D4": 93.4, "LC-ωPBE-D3(BJ)": 102.6, "ωB97M-V in C-PCM": 110.0}, {"member": "GeH(SiH₃)₂–H", "ωB97M-V": 146.5, "PBE0-D3(BJ)": 135.3, "r²SCAN-D4": 127.0, "LC-ωPBE-D3(BJ)": 144.9, "ωB97M-V in C-PCM": 150.6}, {"member": "GeH(GeH₃)₂–H", "ωB97M-V": 149.1, "PBE0-D3(BJ)": 137.4, "r²SCAN-D4": 128.1, "LC-ωPBE-D3(BJ)": 147.0, "ωB97M-V in C-PCM": 151.1}], "agreement": {"margin": 4.0, "all methods": {"on_each_member's_sign": {"agree": 4, "disagree": 0}, "on_each_pair's_order": {"agree": 5, "disagree": 0, "too_close_to_tell": 1}}, "PBE0-D3(BJ) against ωB97M-V": {"on_each_member's_sign": {"agree": 4, "disagree": 0}, "on_each_pair's_order": {"agree": 5, "disagree": 0, "too_close_to_tell": 1}, "mean_difference": -9.82, "mean_absolute_difference_as_percent_of_the_mean_size": 8.0, "mean_absolute_difference_in_changes_between_members_as_percent_of_their_mean_size": 8.9}, "r²SCAN-D4 against ωB97M-V": {"on_each_member's_sign": {"agree": 4, "disagree": 0}, "on_each_pair's_order": {"agree": 5, "disagree": 0, "too_close_to_tell": 1}, "mean_difference": -17.1, "mean_absolute_difference_as_percent_of_the_mean_size": 13.9, "mean_absolute_difference_in_changes_between_members_as_percent_of_their_mean_size": 17.1}, "LC-ωPBE-D3(BJ) against ωB97M-V": {"on_each_member's_sign": {"agree": 4, "disagree": 0}, "on_each_pair's_order": {"agree": 5, "disagree": 0, "too_close_to_tell": 1}, "mean_difference": -1.7, "mean_absolute_difference_as_percent_of_the_mean_size": 1.4, "mean_absolute_difference_in_changes_between_members_as_percent_of_their_mean_size": 4.1}, "ωB97M-V in C-PCM against ωB97M-V": {"on_each_member's_sign": {"agree": 4, "disagree": 0}, "on_each_pair's_order": {"agree": 5, "disagree": 0, "too_close_to_tell": 1}, "mean_difference": 4.72, "mean_absolute_difference_as_percent_of_the_mean_size": 3.8, "mean_absolute_difference_in_changes_between_members_as_percent_of_their_mean_size": 8.2}}}]}